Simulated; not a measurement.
{"model": "It's a periodic stack at 0 K, which starts as one domain with abrupt, coherent interfaces, though the search may move their outermost anions. One slab of the electrode joins the film's top to the next image's bottom, which shorts the capacitor. The cell's area is 45.3 Å², each plane has 4 of the film's cations, and the electrodes are strained onto it. The alloy is one ordered arrangement, with the same composition in every layer, so its gap can differ from a random alloy's. Unless a change is named, the film starts stoichiometric, with each face ending in a whole plane of O, one for each outermost cation. Its polar axis is at about 55° to its normal. Polarisation is counted from the cubic fluorite's, with every O kept between its two planes of cations.", "method": "Plane-wave PAW DFT in VASP 6.6.1 at 520 eV, with 4 irreducible k-points, Gaussian smearing of 0.15 eV and no spin. For each face the learned potential PET-MAD proposed structures, from a basin-hopping search of the registry and the outermost atoms' places, at one orientation of the electrode. Where it found several low ones, they were ranked by three DFT steps each, in a film of 4 cation planes whose middle was held as in the bulk. The whole stack's atoms and its third cell vector were then relaxed in r²SCAN+rVV10, with PET-MAD proposing the steps. Every other method is a single point on that structure. In that relaxed stack PET-MAD tried 2 anions to take. After three DFT steps its best starts had 0.00 eV (where the defect left its sort of site), 0.04 eV (where the defect left its sort of site), 1.39 eV (from the unrelaxed site) (where the defect left its sort of site), 0.00 eV (where the defect left its sort of site) and 0.04 eV (where the defect left its sort of site) over the one that was relaxed in r²SCAN+rVV10, as a neutral cell. The defect repeats every 45 Å² (2.2×10¹⁴ cm⁻²), with its nearest image 7.1 Å away. A defect can trade electrons with the electrodes, and a charged one is then a sheet of charge, which can cost more than a dilute one would. The O goes to O₂ at 0 K, with no zero-point energy or correction of the molecule's binding. Where atoms took each other's sites, the defect is given where it ended. The emptied site is carried with the cation planes beside it. The bands' shifts are those of the electrostatic potential at the cations. A barrier is the distance from the Fermi level to the film's band edge, extrapolated to its outermost cations along the straight line of the electrostatic potential at its middle's atoms, whose slope is the field. In a polar (001) fluorite that line is fitted with a tail from each face, which falls to 31% a plane, so its field is the one that the middle would have without the faces' distortions. r²SCAN+rVV10's edges are those of a crystal that repeats the film's middle, on a Γ-centred mesh and without spin–orbit coupling. A layer's offset is null where it lacks a fifth or more of the bulk's anions.", "known_errors": "These energies have no measured values to be checked against. Faces of nearly the same energy can have very different barriers, and the search can miss a lower one. Between HfO₂, Hf₀.₅Zr₀.₅O₂ and ZrO₂ on one electrode, beyond the usual shift between those films, 30% of the barriers differed by over 0.25 eV (14% of their mean), and the worst by 2.5 eV, which can reverse the change on switching. So such a difference may come from the face that was found, and not from the film or electrode.", "numerical_checks": "The relaxation took 4 DFT points, and left a largest force of 0.017 eV/Å. A single point with spin ended with no moment over 0.05 µB.", "doubts": ["Some of these results are doubtful; see the notes after them."], "the_film's_bulk": {"lattice": "stress-free", "atoms_in_its_cell": 12, "that_cell's_r²SCAN+rVV10_edges_A": [5.245, 5.035, 5.057], "angles_deg": [90.0, 90.0, 90.0], "gaps_eV": {"r²SCAN+rVV10": 4.59, "PBEsol": 4.03, "LDA": 3.97, "RPBE": 4.14, "TASK": 5.33, "HSE06": 5.75}, "the_polar_phase's_r²SCAN+rVV10_polarisation_across_the_film_uC_per_cm2": 31.9, "its_PBEsol_optical_permittivity": 5.31}, "the_electrodes": {"crystal": "fcc Rh", "face": "Rh(111)", "r²SCAN+rVV10_bulk_a_b_c_A": [3.795, 3.795, 3.795], "principal_strains_to_fit_the_film_percent": [3.2, 0.5], "atomic_planes": 5, "atoms_in_its_first_plane": {"Rh": 7}}, "without_the_defect": {"outcome": "It stays polar, with 105% of the bulk's polarisation across its middle.", "r²SCAN+rVV10_barriers_at_the_bottom_and_top_eV": {"for_electrons": [2.06, 2.16], "for_holes": [2.53, 2.43]}, "r²SCAN+rVV10_upward_field_MV_per_cm": 0.7}, "r²SCAN+rVV10_surroundings": {"the_emptied_site": {"height_above_the_bottom_cation_plane_A": -0.97, "its_nearest_atoms_before_A": "Rh 1.97; Hf 2.05; Zr 2.06; O 2.48; O 2.56; O 2.64; O 2.78; O 2.90", "and_after_A": "Rh 1.67; Hf 2.07; Zr 2.13; O 2.22; O 2.49; O 2.52; O 2.85; Rh 2.90"}, "electrons_that_the_electrode's_own_atoms_gain_at_the_bottom_and_top_by_Bader": [0.88, 0.02], "cation_planes_from_the_bottom": {"height_A": [0.0, 2.96, 5.91, 8.86, 11.81, 14.74], "cations'_offset_above_their_layer's_anions_A": [0.12, 0.17, 0.18, 0.18, 0.18, 0.24], "that_offset_in_the_bulk_A": [0.17, 0.17, 0.17, 0.17, 0.17, 0.17], "states_at_the_Fermi_level_per_eV_and_cation": [0.068, 0.0038, 0.00019, 0.00024, 0.0044, 0.08], "cations'_mean_Bader_charge_e": [2.52, 2.67, 2.67, 2.67, 2.67, 2.54], "that_offset_without_the_defect_A": [0.14, 0.18, 0.18, 0.18, 0.17, 0.23], "the_defect's_shift_of_the_bands_against_the_Fermi_level_eV": [-0.08, -0.18, -0.14, -0.09, -0.05, -0.02]}}, "r²SCAN+rVV10_structure": {"formula": "O47Hf12Zr12Rh35", "cell_A": [[-3.486, 6.227, 0.0], [-7.27, 0.0, 0.0], [1.464, -2.751, 28.8]], "only_these_atoms_are_printed": "those within 4.5 Å of the defect", "the_emptied_site_x_y_z_A": [-7.78, 4.4, -0.97]}, "notes_on_the_results": {"doubts": ["The vacancy has moved from the sort of site that it was made on, which a neighbour filled, so its energy and surroundings are those of the site where it ended."]}, "run_times": ["r²SCAN+rVV10 relaxation of the film's bulk crystal in VASP (12 atoms): 830 s on 32 vCPUs (AMD EPYC).", "r²SCAN+rVV10, PBEsol, LDA, RPBE, TASK band edges of the film's bulk crystal in VASP (12 atoms): 117 s on 32 vCPUs (AMD EPYC).", "HSE06 band edges of the film's bulk crystal in VASP (12 atoms): 3,415 s on 32 vCPUs (AMD EPYC).", "r²SCAN+rVV10 Berry phases and PBEsol optical permittivity of the film's bulk crystal in VASP (12 atoms): 938 s on 32 vCPUs (AMD EPYC).", "r²SCAN+rVV10 relaxation of an electrode's bulk crystal in VASP (4 atoms): 387 s on 16 vCPUs (AMD EPYC).", "r²SCAN+rVV10 relaxation and single points of a molecule in VASP (2 atoms): 313 s on 16 vCPUs (AMD EPYC).", "search for an interface's structure with the learned potential PET-MAD, 2 runs (71 atoms): 302 to 363 s each on 32 vCPUs (AMD EPYC).", "first relaxation of a capacitor with the learned potential PET-MAD, 7 runs (83 to 107 atoms): 12 to 28 s each on 8 vCPUs (AMD EPYC, Intel Xeon).", "r²SCAN+rVV10 relaxation of a capacitor in VASP, with steps from PET-MAD, 14 runs (83 to 107 atoms): 942 to 3,312 s each on 32 vCPUs (AMD EPYC, Intel Xeon).", "search for a defect's site with the learned potential PET-MAD, 2 runs (107 atoms): 250 to 262 s each on 32 vCPUs (AMD EPYC).", "r²SCAN+rVV10 single point of a capacitor in VASP, with Bader charges by critic2, 2 runs (106 to 107 atoms): 720 to 927 s each on 32 vCPUs (Intel Xeon).", "PBEsol, LDA, RPBE single points of a capacitor in VASP, 2 runs (106 to 107 atoms): 1,139 to 1,217 s each on 32 vCPUs (AMD EPYC).", "PBEsol single point of a capacitor in VASP, 2 runs (106 to 107 atoms): 571 to 880 s each on 32 vCPUs (AMD EPYC, Intel Xeon).", "r²SCAN+rVV10 single point of a capacitor with spin in VASP, 2 runs (106 to 107 atoms): 2,412 to 2,887 s each on 32 vCPUs (AMD EPYC, Intel Xeon).", "TASK single point of a capacitor in VASP (107 atoms): 729 s on 32 vCPUs (Intel Xeon).", "r²SCAN+rVV10 band edges and Berry phase of a crystal that repeats the film's middle in VASP (12 atoms): 97 s on 32 vCPUs (AMD EPYC)."]}